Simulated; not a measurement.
{"formula": "LaIr6Sn4", "space_group": "P-6m2", "property": "Bader charges", "method": {"name": "r²SCAN, with Bader's analysis of the density", "program": "our DFT code", "known_error": "In our tests on over 100 crystals, our DFT code's and VASP's mean charges of an element differed by 0.01 e in the median, and by about 0.3 e at most, in perchlorates, where our DFT code's match a calculation with all the electrons."}, "notes": ["Sites are numbered by element in the order of the structure's list, and are given only where an element's atoms differ by 0.05 e or more.", "A Bader charge is not an oxidation state: in a salt it's usually smaller, and in an alloy it also counts how the atoms share the space.", "Our own script averages the atoms' charges, and gives any maximum of the density on a bond between two like atoms of a non-metal or metalloid to those atoms.", "Electrons between the atoms, as in an electride, count as an atom's unless the density has a maximum there.", "The values leave out spin–orbit coupling."], "structure": {"cell": {"a": 7.562, "c": 4.145}, "sites": [["La", "1a", 0, 0, 0], ["Ir", "3j", 0.5351, 0.4649, 0], ["Ir", "3k", 0.2033, 0.7967, 0.5], ["Sn", "1c", "1/3", "2/3", 0], ["Sn", "3k", 0.8046, 0.1954, 0.5]], "relaxed_in": "r²SCAN", "starting_structure": "a guess, made by putting other elements into a known structure and scaling its cell"}, "values": {"mean_charges_e": {"La": 1.64, "Ir": -0.78, "Sn": 0.76}, "charges_of_unlike_sites_e": {"Ir1": -0.73, "Ir2": -0.84, "Sn1": 1.03, "Sn2": 0.67}, "mean_basin_volumes_Å3": {"La": 21.0, "Ir": 20.4, "Sn": 15.4}}, "ground_state": {"method": "r²SCAN", "program": "our DFT code", "energy_above_hull_meV_per_atom": 124, "magnetic_order": "none"}, "run_times": {"this_property": ["Our DFT code, r²SCAN single point with Bader charges (11 atoms, 588 k-points): 70 s on 4 vCPUs (Intel Xeon)."]}}